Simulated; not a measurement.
{"property": "how strain changes a point defect's energies", "host": "fluorite-type CaF2", "formula": "CaF2", "defect": "an interstitial F paired with an interstitial F", "symbol": "F_i–F_i", "method": "Plane-wave PAW DFT, in a supercell of 120 sites with one k-point away from Γ, Gaussian smearing of 0.01 eV and no symmetry, at 0 K and without vibrations, dispersion or spin–orbit coupling. Each charge starts from its own lowest site, structure and spin, which a search of many sites, rebonded shapes and random moves had found in r²SCAN and HSE06, without strain and with an older build. HSE06 relaxed the atoms to 0.005 eV/Å without strain, and to 0.01 at each strain of the series. DD-r²SCAN, r²SCAN and HSEsol each moved the atoms again, without strain. Each method has its own lattice and elastic constants, and its cutoff's middle is 510 eV in HSE06, 570 eV in DD-r²SCAN, 570 eV in r²SCAN and 570 eV in HSEsol. DD-r²SCAN is a dielectric-dependent global hybrid on r²SCAN, whose 45.6% of exact exchange is the inverse of r²SCAN's optical permittivity. G₀W₀ gives only the slope of the host's gap, on r²SCAN's orbitals and lattice and among 4×4×4 k-points. Each relaxed cell was searched for lower electronic states, with an open shell's net spin held. A strained one starts from the unstrained structure and magnetic order, so another form may come lower under strain. Dipoles come from the stress less the perfect supercell's, averaged over the defect's own symmetry. Charged formation energies have Kumagai and Oba's correction, with r²SCAN's static permittivity and its slope in the strain. Their dipoles take the band edge's own slope, in place of the program's estimated offset.", "known_error": "Against measurements, and as a share of their mean size, HSE06 missed the volumes of 12 dopants in Si, Ge, GaAs and diamond by 20% on average, the pressure shifts of 16 levels in Si, Ge, GaAs and InP by 19%, and the traceless dipoles of 6 defects in Si and diamond by 26%, with every clear sign right. Most of those levels' shifts are largely the band's own. No other host was checked, and so no oxide or nitride.", "definitions": "Strain and stress are positive in tension. The conventional cell's a lies along x and its b in the plane of x and y, and tensors are listed as xx, yy, zz, yz, xz and xy. The elastic dipole is minus the formation energy's slope in the strain, with the atoms' chemical potentials fixed. The relaxation volume is that energy's slope in the pressure, where 1 Å³ is 6.24 meV/GPa. It's the crystal's change of volume at a fixed number of sites. An atom's listed neighbours are only its nearest, and may leave out bonds that are over about a tenth longer. A charged defect's values depend on where its electrons go, and have the Fermi level tied to the valence band's top unless they name the conduction band. Where a strain splits either edge, dipoles and slopes take its mean, while the series takes the highest valence state and the lowest conduction one. Under biaxial strain the crystal is a film on the named plane with a free face, and under uniaxial stress a bar along the named direction with free sides, both by linear elasticity. Slopes are for the printed orientation under each equivalent plane or direction. The series takes at each sign the one that lowers the energy most, as if the defect could turn. Each charge is oriented and turned by itself, so the difference of two charges' printed slopes needn't be a level's.", "notes": ["At the charge +1: Another spin lay close in the search, so the spin is uncertain.", "By the search it can also take the charge -2 and -1, at which it wasn't strained.", "All the methods share a supercell and k-point that needn't have the host's symmetry. Where an unpaired electron has nearly equal orbitals to choose from, that can pick one or turn the dipole.", "DD-r²SCAN has no value for the charge 0, since an atom moved 0.38 Å from HSE06's structure."], "host_crystal": {"space_group": "Fm-3m", "a_b_c_Å": {"HSE06": [5.468, 5.468, 5.468], "DD-r²SCAN": [5.404, 5.404, 5.404], "r²SCAN": [5.438, 5.438, 5.438], "HSEsol": [5.399, 5.399, 5.399]}, "volume_per_atom_Å3": {"HSE06": 13.62, "DD-r²SCAN": 13.15, "r²SCAN": 13.4, "HSEsol": 13.12}, "bulk_modulus_GPa": {"HSE06": 83, "DD-r²SCAN": 95, "r²SCAN": 89, "HSEsol": 91}, "elastic_constants_in_HSE06_GPa": {"C11": 165, "C12": 43, "C44": 32}, "band_gap_eV": {"HSE06": 9.34, "DD-r²SCAN": 12.89, "r²SCAN": 8.03, "HSEsol": 9.43}, "gap_under_pressure_meV_per_GPa": {"HSE06": 76.0, "DD-r²SCAN": 70.9, "r²SCAN": 67.1, "HSEsol": 69.1, "G₀W₀": 65.9}, "dipole_to_add_per_unit_charge_for_the_conduction_band_in_HSE06_eV": [6.3, 6.3, 6.3, 0.0, 0.0, 0.0]}, "states": [{"charge": 1, "net_spin_μB": 3, "structure_in_HSE06": {"point_group_within_0.04_Å": "1", "in_words": "One F has 1 F at 1.89 Å and 2 Ca at 2.24 to 2.25 Å, and lies 0.96 Å from a site of F, which in the perfect crystal has 4 neighbours at a mean 2.37 Å. One F lies between the sites, with 1 F at 1.90 Å and 2 Ca at 2.48 Å. One F lies between the sites, with 1 F at 1.89 Å and 2 Ca at 2.34 Å. The largest moments, in μB, are 0.60 on F, 0.56 on F, 0.49 on F and 0.46 on F.", "nearest_atoms_Å": ["F -0.18 -0.07 -1.40", "F 1.15 0.86 0.52", "F -0.97 -0.79 0.88", "F -0.24 -0.09 2.48", "F -0.19 -0.02 -3.29", "F 2.54 -0.04 -0.40", "Ca -1.76 -1.60 -1.84", "Ca 1.29 1.57 -1.86", "Ca -1.71 1.43 0.92", "Ca 1.23 -1.57 1.02"]}, "Bader_charges_and_volumes_in_HSE06": "F -0.44 e and 12.8 Å³; F -0.35 e and 11.1 Å³; F -0.38 e and 11.2 Å³; the perfect host's Ca +1.71 e and 11.4 Å³; the perfect host's F -0.86 e and 14.6 Å³", "elastic_dipole_eV": {"HSE06": [11.0, 11.0, 10.4, -0.8, 0.5, 0.2], "DD-r²SCAN": [10.7, 10.7, 10.1, -1.2, 0.7, 0.2], "r²SCAN": [10.5, 10.7, 9.0, -0.9, 0.6, 0.4], "HSEsol": [11.0, 11.0, 10.1, -0.9, 0.5, 0.3]}, "relaxation_volume_Å3": {"HSE06": 20.8, "DD-r²SCAN": 17.8, "r²SCAN": 18.0, "HSEsol": 18.8}, "relaxation_volume_with_the_Fermi_level_at_the_conduction_band_Å3": {"HSE06": 33.0, "DD-r²SCAN": 29.2, "r²SCAN": 28.8, "HSEsol": 29.9}, "slopes_of_the_formation_energy": {"meV_per_%_of_biaxial_strain": {"(0 0 1)": {"HSE06": -166, "DD-r²SCAN": -156, "r²SCAN": -160, "HSEsol": -163}, "(0 1 0), (1 0 0)": {"HSE06": -157, "DD-r²SCAN": -148, "r²SCAN": -137, "HSEsol": -149}}, "meV_per_%_of_strain_under_uniaxial_stress": {"[1 1 0]": {"HSE06": -47, "DD-r²SCAN": -46, "r²SCAN": -48, "HSEsol": -48}, "[1 -1 0]": {"HSE06": -39, "DD-r²SCAN": -41, "r²SCAN": -37, "HSEsol": -39}, "[1 0 -1]": {"HSE06": -34, "DD-r²SCAN": -32, "r²SCAN": -28, "HSEsol": -32}, "[0 1 1]": {"HSE06": -29, "DD-r²SCAN": -24, "r²SCAN": -23, "HSEsol": -28}, "[1 0 1]": {"HSE06": -48, "DD-r²SCAN": -51, "r²SCAN": -44, "HSEsol": -48}, "[0 1 -1]": {"HSE06": -52, "DD-r²SCAN": -58, "r²SCAN": -50, "HSEsol": -53}}}}, {"charge": 0, "net_spin_μB": 2, "structure_in_HSE06": {"point_group_within_0.04_Å": "2/m", "in_words": "One F lies between the sites, with 1 F at 1.90 Å and 2 Ca at 2.44 Å. A second has the same distances. The host's other largest moves are F by 0.35 Å and F by 0.35 Å. The largest moments, in μB, are 0.57 on F, 0.57 on F, 0.38 on F and 0.38 on F.", "nearest_atoms_Å": ["F -0.94 -0.24 0.94", "F 0.94 0.24 -0.94", "F -0.09 -1.70 0.07", "F 0.09 1.70 -0.07", "Ca -1.44 0.00 -1.44", "Ca 1.44 0.00 1.44"]}, "Bader_charges_and_volumes_in_HSE06": "F -0.36 e and 10.7 Å³; F -0.37 e and 10.7 Å³", "elastic_dipole_eV": {"HSE06": [8.0, 10.4, 8.0, -1.4, 0.9, 1.4], "r²SCAN": [7.6, 9.7, 7.6, -1.5, 0.6, 1.5], "HSEsol": [7.8, 10.2, 7.8, -1.5, 0.9, 1.5]}, "relaxation_volume_Å3": {"HSE06": 16.9, "r²SCAN": 14.9, "HSEsol": 15.1}, "slopes_of_the_formation_energy": {"meV_per_%_of_biaxial_strain": {"(0 0 1), (1 0 0)": {"HSE06": -143, "r²SCAN": -131, "HSEsol": -136}, "(0 1 0)": {"HSE06": -106, "r²SCAN": -98, "HSEsol": -99}}, "meV_per_%_of_strain_under_uniaxial_stress": {"[1 1 0], [0 1 -1]": {"HSE06": -57, "r²SCAN": -57, "HSEsol": -59}, "[1 -1 0], [0 1 1]": {"HSE06": -17, "r²SCAN": -12, "HSEsol": -14}, "[1 0 -1]": {"HSE06": -15, "r²SCAN": -17, "HSEsol": -13}, "[1 0 1]": {"HSE06": -40, "r²SCAN": -35, "HSEsol": -40}}}}], "levels": [{"transition": "(+1/0)", "above_the_valence_band_eV": {"HSE06": 1.05, "r²SCAN": 0.09, "HSEsol": 1.01}, "growth_of_its_distance_from_the_valence_band_meV_per_GPa": {"HSE06": -24, "r²SCAN": -19, "HSEsol": -23}, "growth_of_its_distance_from_the_conduction_band_meV_per_GPa": {"HSE06": 100, "r²SCAN": 86, "HSEsol": 92}}], "agreement_of_the_methods": "Each of the defect's volumes and slopes has 3 to 4 methods. Of the 19 that aren't close to zero, they agree on every sign, and their range is a median 14% of the largest size. They agree on the order of the charges' volumes.", "series_in_HSE06": {"hydrostatic_pressure": {"volume_change_%": [-1.5, 0.0, 1.5], "pressure_GPa": [1.3, 0.0, -1.21], "band_gap_eV": [9.437, 9.341, 9.246], "charge_+1": {"change_in_formation_energy_meV": [164, 0, -161], "the_same_at_the_conduction_band_meV": [260, 0, -255], "mean_distance_from_F_to_its_1_nearest_F_Å": [1.891, 1.893, 1.894]}, "charge_0": {"change_in_formation_energy_meV": [134, 0, -131], "mean_distance_from_F_to_its_1_nearest_F_Å": [1.896, 1.897, 1.897]}, "(+1/0)_above_the_valence_band_eV": [1.019, 1.049, 1.079]}, "biaxial_strain_on_(0 0 1)_unless_another_is_named": {"strain_%": [-2.0, -1.0, 0.0, 1.0, 2.0], "stress_GPa": [-3.94, -1.91, 0.0, 1.8, 3.49], "volume_change_per_unit_strain": 1.48, "band_gap_eV": [9.45, 9.402, 9.341, 9.188, 9.03], "rise_of_the_valence_top_beyond_its_mean_slope_meV": [63, 29, 0, 56, 113], "charge_+1": {"plane": ["(1 0 0)", "(1 0 0)", null, "(0 0 1)", "(0 0 1)"], "change_in_formation_energy_meV": [370, 185, 0, -111, -220], "the_same_at_the_conduction_band_meV": [479, 246, 0, -263, -531], "mean_distance_from_F_to_its_1_nearest_F_Å": [1.89, 1.891, 1.893, 1.893, 1.893]}, "charge_0": {"plane": ["(0 1 0)", "(0 1 0)", null, "(0 0 1)", "(0 0 1)"], "change_in_formation_energy_meV": [209, 105, 0, -144, -288], "mean_distance_from_F_to_its_1_nearest_F_Å": [1.902, 1.899, 1.897, 1.899, 1.903]}, "(+1/0)_above_the_valence_band_eV": [0.888, 0.97, 1.049, 1.016, 0.982]}, "uniaxial_stress_along_[1 1 0]_unless_another_is_named": {"strain_%": [-1.0, 0.0, 1.0], "stress_GPa": [-0.98, 0.0, 0.94], "volume_change_per_unit_strain": 0.38, "band_gap_eV": [9.358, 9.341, 9.302], "rise_of_the_valence_top_beyond_its_mean_slope_meV": [7, 0, 14], "charge_+1": {"direction": ["[0 1 1]", null, "[0 1 -1]"], "change_in_formation_energy_meV": [36, 0, -37], "the_same_at_the_conduction_band_meV": [54, 0, -76], "mean_distance_from_F_to_its_1_nearest_F_Å": [1.892, 1.893, 1.893]}, "charge_0": {"direction": ["[1 0 -1]", null, "[1 1 0]"], "change_in_formation_energy_meV": [15, 0, -56], "mean_distance_from_F_to_its_1_nearest_F_Å": [1.897, 1.897, 1.896]}, "(+1/0)_above_the_valence_band_eV": [1.028, 1.049, 1.03]}}, "run_times": ["HSE06 relaxation and search for lower states of the perfect supercell, in the DFT code (120 atoms): 22 s on one H200.", "HSE06 relaxation and search for lower states, in the DFT code, 2 runs (122 atoms): 32 to 40 s each on one H100.", "HSE06 relaxations and searches for lower states under strain of the perfect supercell, in the DFT code, 8 runs (120 atoms): 34 to 66 s each on one H200.", "HSE06 relaxations and searches for lower states under strain, in the DFT code, 2 runs (122 atoms): 140 to 142 s each on one H100.", "DD-r²SCAN relaxation and search for lower states of the perfect supercell, in the DFT code (120 atoms): 37 s on one H200.", "DD-r²SCAN relaxation and search for lower states, in the DFT code, 2 runs (122 atoms): 58 to 80 s each on one H100.", "r²SCAN relaxation and search for lower states of the perfect supercell, in the DFT code (120 atoms): 142 s on 8 vCPUs (AMD EPYC).", "r²SCAN relaxation and search for lower states, in the DFT code, 2 runs (122 atoms): 377 to 607 s each on 8 vCPUs (AMD EPYC 9755).", "HSEsol relaxation and search for lower states of the perfect supercell, in the DFT code (120 atoms): 39 s on one H200.", "HSEsol relaxation and search for lower states, in the DFT code, 2 runs (122 atoms): 43 to 47 s each on one H100."]}